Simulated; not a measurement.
{"series": "Adsorption of fluorinating gases on bare monoclinic ZrO₂(-111)", "what_changes": "the gas", "about": "These values are gathered from the members' own records, and the series may have further members that aren't given here. A pair of members is compared in the methods that have both. The methods disagree on it if two put it in opposite orders, each by more than any stated margin, and it's otherwise too close to tell if one is within that margin. Signs are counted likewise. A percentage is null where the mean size is within the margin. Agreement between methods doesn't show that they're right.", "quantities": [{"quantity": "adsorption energy, in eV", "methods_and_checks": ["Plane-wave PAW DFT, with one adsorbate in a periodic slab's cell. A learned potential proposed the poses, r²SCAN+rVV10 relaxed the best, and the other functionals took its lowest structure, which they relaxed again on metals and left as it was elsewhere, so another form may be lower in them. Each value is for the lowest structure found in which the adsorbate stays whole, counted from the clean slab and the free adsorbate, and is negative for binding. A member that reacted in every start, or in effect in its lowest structure, is missing. Reactions weren't searched for and no barrier was calculated, so a member with no remark on a lower product may be only metastable too. Members can also differ in their cell, as each one's coverage shows, and unlike surfaces in their slab's thickness and in how fully they're ended."], "members": [{"member": "HF", "note": "0.8 per nm²; F bonded to the surface's Zr at 2.45 Å, hydrogen-bonded; the search also met a lower product of a reaction, at -2.10 eV in r²SCAN+rVV10; its class is unchecked against measurements", "r²SCAN+rVV10": -0.43, "rev-vdW-DF2": -0.31, "RPBE-D3": -0.19, "HSE06-D3": -0.33, "ωB97M-V": -0.33}, {"member": "NF3", "note": "0.8 per nm²; N bonded to the surface's Zr at 2.66 Å; the search also met a lower product of a reaction, at -6.00 eV in r²SCAN+rVV10; its class is unchecked against measurements", "r²SCAN+rVV10": -0.48, "rev-vdW-DF2": -0.33, "RPBE-D3": -0.19, "HSE06-D3": -0.38, "ωB97M-V": -0.47}, {"member": "SF4", "note": "0.8 per nm²; F bonded to the surface's Zr at 2.19 Å; the search also met a lower product of a reaction, at -3.04 eV in r²SCAN+rVV10; its class is unchecked against measurements", "r²SCAN+rVV10": -0.93, "rev-vdW-DF2": -0.78, "RPBE-D3": -0.45, "HSE06-D3": -0.76, "ωB97M-V": -0.82}, {"member": "SF6", "note": "0.8 per nm²; F bonded to the surface's Zr at 2.68 Å; its class is unchecked against measurements", "r²SCAN+rVV10": -0.44, "rev-vdW-DF2": -0.28, "RPBE-D3": -0.22, "HSE06-D3": -0.4, "ωB97M-V": -0.43}, {"member": "ClF3", "note": "0.8 per nm²; F bonded to the surface's Zr at 2.25 Å; the search also met a lower product of a reaction, at -4.23 eV in r²SCAN+rVV10; its class is unchecked against measurements", "r²SCAN+rVV10": -1.86, "rev-vdW-DF2": -1.74, "RPBE-D3": -1.35, "HSE06-D3": -1.53, "ωB97M-V": -1.36}, {"member": "XeF2", "note": "0.8 per nm²; F bonded to the surface's Zr at 2.29 Å; the search also met a lower product of a reaction, at -2.93 eV in r²SCAN+rVV10; its class is unchecked against measurements", "r²SCAN+rVV10": -0.9, "rev-vdW-DF2": -0.74, "RPBE-D3": -0.59, "HSE06-D3": -0.88, "ωB97M-V": -0.96}], "agreement": {"margin": 0.05, "all methods": {"on_each_member's_sign": {"agree": 6, "disagree": 0}, "on_each_pair's_order": {"agree": 11, "disagree": 0, "too_close_to_tell": 4}}, "rev-vdW-DF2 against r²SCAN+rVV10": {"on_each_member's_sign": {"agree": 6, "disagree": 0}, "on_each_pair's_order": {"agree": 11, "disagree": 0, "too_close_to_tell": 4}, "mean_difference": 0.143, "mean_absolute_difference_as_percent_of_the_mean_size": 17.1, "mean_absolute_difference_in_changes_between_members_as_percent_of_their_mean_size": 3.5}, "RPBE-D3 against r²SCAN+rVV10": {"on_each_member's_sign": {"agree": 6, "disagree": 0}, "on_each_pair's_order": {"agree": 11, "disagree": 0, "too_close_to_tell": 4}, "mean_difference": 0.342, "mean_absolute_difference_as_percent_of_the_mean_size": 40.7, "mean_absolute_difference_in_changes_between_members_as_percent_of_their_mean_size": 24.2}, "HSE06-D3 against r²SCAN+rVV10": {"on_each_member's_sign": {"agree": 6, "disagree": 0}, "on_each_pair's_order": {"agree": 11, "disagree": 0, "too_close_to_tell": 4}, "mean_difference": 0.127, "mean_absolute_difference_as_percent_of_the_mean_size": 15.1, "mean_absolute_difference_in_changes_between_members_as_percent_of_their_mean_size": 21.5}, "ωB97M-V against r²SCAN+rVV10": {"on_each_member's_sign": {"agree": 6, "disagree": 0}, "on_each_pair's_order": {"agree": 11, "disagree": 0, "too_close_to_tell": 4}, "mean_difference": 0.112, "mean_absolute_difference_as_percent_of_the_mean_size": 15.7, "mean_absolute_difference_in_changes_between_members_as_percent_of_their_mean_size": 35.3}}}]}